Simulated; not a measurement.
{"material": "P4/mmm MnPt(001) on I4mm Pb₂ZrTiO₆(110) [perovskite (100)]", "family": "metals on semiconductors and insulators", "design": {"substrate": "Pb2ZrTiO6", "film": "MnPt", "fit": 1}, "method": "One abrupt interface between two stoichiometric slabs in vacuum, at 0 K, with the film strained to the substrate. Indices are on the axes of each space group's standard setting. Each crystal was relaxed beforehand in r²SCAN+rVV10 in VASP. The learned potential PET-MAD ranked its faces and endings, and with D3 chose the arrangement, and but for magnetic metals and some other magnets set the film's thinning and inner displacements and each slab's far face, which DFT holds as they are. r²SCAN+rVV10 in our DFT code (PAW, 480 eV, dipole correction) relaxed up to 6 Å on each side of the interface, and the same atoms of each slab alone, for up to three pairs of endings. The values are those of the pair with the highest work of separation less the cost of its two cuts, which is the potential's less what the bare slabs gain in DFT. Band edges are those of the unstrained bulk crystals in HSE06, plus any spin–orbit shift, lined up by the atoms' potentials in each slab's middle, and followed to the interface along any field there. The spin–orbit shifts of Pb₂ZrTiO₆ are HSE06's own, on that build. They're how far the whole zone's edges move, against the mean potential, when the coupling is turned on.", "check_against_measurements": {"summary": "The barriers were compared with published measurements on 249 pairs, whatever face was measured and with a pair's two barriers related by its measured gap, and were 0.45 eV off for electrons and 0.53 for holes (root mean square), with the largest misses on wide gaps. Their differences between two substrates under one metal beat predicting none, though for electrons only narrowly without the gaps of over 5 eV, but those between two metals on one substrate didn't: they were 0.44 eV off against 0.38, though 70% of those measured at 0.2 eV or more had the right sign. The works were compared with those of 62 pairs, mostly from liquid drops on ceramics or glass and then raised by 28% (the median by which the solid metals' calculated surface energies exceed their liquids' measured surface tensions), and were 0.76 J/m² too high on average, most of all on nitrides, SiC and diamond, and their differences were worse than predicting none (1.04 against 0.54 J/m²). The dipole is unchecked. Where two metals' barriers were calculated to differ by 0.65 eV or more, the measured difference was typically a third of that, so a ranking of metals is the calculation's, and may not hold in real contacts. The 25 electron barriers that were calculated at 0.6 eV or less, with 1.5 eV or more for holes, were 0.5 eV too low on average. About a fifth of the library was added after this comparison: most of its magnets, ordered alloys and semimetals, every crystal of over 24 atoms, and those with Pr, Nd or a noble gas. Eleven electron barriers with those metals, seven of them Cr's, were then 0.77 eV off, or 0.43 without Cr on BN, which was 2.2 eV too low. Three more were stopped unfinished.", "properties": {"electron barrier": {"bar": "missed, with an error in a change of substrate of 0.63 eV, against a bar of 0.40 and 1.31 for predicting no change", "least_change_taken_as_resolved": "0.65 eV"}, "hole barrier": {"bar": "missed, with an error in a change of substrate of 0.80 eV, against a bar of 0.40 and 1.71 for predicting no change", "least_change_taken_as_resolved": "0.8 eV"}}, "failed": {"a barrier's change between two metals on one substrate": "an error of 0.44 eV, against a bar of 0.40 and 0.38 for predicting no change", "work of separation": "an error in a change of 1.04 J/m², against a bar of 0.45 and 0.54 for predicting no change"}}, "known_limit": "Against measurements of liquid metals on crystals with a gap, this method's works of separation did worse than predicting no change. They are those of ideal, clean faces, and can be many times the measured ones, above all on diamond, SiC and nitrides. Our DFT code often warns that a k-mesh, which is shifted off Γ, lacks the crystal's symmetry. For 107 bulk crystals with that warning, the HSE06 gaps were within 0.1 eV of VASP's. Its effect on the slabs is untested.", "warnings": ["r²SCAN often makes a magnetic metal's moments too large, as it may MnPt's.", "Pb₂ZrTiO₆ is a small ordered cell, which stands for a crystal whose mixed atoms are usually disordered. Its gap and band edges may differ from a random one's by a few tenths of an eV.", "Nothing tests how far the two crystals would react in time, or whether this interface could be grown. Other faces, endings or oxygen contents can give very different values."], "caution": "Some of these results are doubtful; see the notes after them.", "substrate": {"formula": "Pb2ZrTiO6", "space_group": "I4mm", "lattice_lengths_A": [5.683, 5.683, 8.287], "face": "(110)", "cells_in_the_ending": 1, "outer_planes_before_relaxing": "ZrTiO₄, Pb₂O₂ at 2.0 Å", "on_the_relaxed_bare_face": "each element's outermost atom lies at a depth of 0.0 Å for O, 0.1 Å for Zr, 0.2 Å for Ti and 1.7 Å for Pb", "hse06_gap_eV": 3.11, "r2scan_rvv10_gap_without_spin_orbit_coupling_eV": 2.58, "spin_orbit_coupling_included": true, "bare_ionisation_energy_eV": 5.82, "bare_electron_affinity_eV": 2.71}, "film": {"formula": "MnPt", "space_group": "P4/mmm", "lattice_lengths_A": [2.826, 2.826, 3.649], "face": "(001)", "cells_in_the_ending": 1, "outer_planes_before_relaxing": "Mn₂, Pt₂ at 1.8 Å", "on_the_relaxed_bare_face": "each element's outermost atom lies at a depth of 0.0 Å for Mn and 1.7 Å for Pt", "note": "The lattice lengths are the unstrained crystal's, and the bare levels the strained film's.", "bare_work_function_eV": 4.31}, "fit": "2 cells of MnPt(001) on 1 of Pb₂ZrTiO₆(110), with [100] along [1-11], in 33.3 Å² and 82 atoms; the film is strained by +3.7% and +0.6% in the plane and −2.3% along its normal", "values": {"electron_barrier_eV": -0.05, "hole_barrier_eV": 3.16, "work_of_separation_J_per_m2": 1.95, "shortest_distance_across_A": 1.99, "interface_dipole_eV": 1.65}, "standard_errors": {"electron_barrier_eV": 0.2, "hole_barrier_eV": 0.2, "interface_dipole_eV": 0.2}, "definitions": {"electron_barrier_eV": "The substrate's conduction edge less the Fermi level.", "hole_barrier_eV": "The Fermi level less the substrate's valence edge.", "work_of_separation_J_per_m2": "The energy to part the interface into two relaxed slabs, with the film still strained.", "shortest_distance_across_A": "The shortest distance between an atom of the substrate and one of the film.", "interface_dipole_eV": "How far joining raises the film's levels against the substrate's, from where a common vacuum level puts them.", "standard_errors": "Rough allowances for tied endings, a field in a slab, charge in r²SCAN's bands or a semimetal's gap on the k-mesh. They aren't statistical, and leave out the method's own error."}, "search": ["the learned potential PET-MAD, with D3's dispersion, relaxed 32 placings of 4 pairs of endings, and has a work of separation of 4.11 J/m² for this one", "Pb₂ZrTiO₆ ends, before relaxing and in one cell of its face, in ZrTiO₄, Pb₂O₂ at 2.0 Å", "MnPt ends, before relaxing and in one cell of its face, in Mn₂, Pt₂ at 1.8 Å", "Pb₂ZrTiO₆'s indices are on its ordered cell's axes, and its (110) is the (100) face of its parent perovskite", "the potential has no spin, and was given V in place of Mn", "in the search, magnetic MnPt kept its bulk's structure throughout"], "other_endings": [], "bonding": "shortest distance across 1.99 Å (Mn–O, the film's atom first); contacts within 1.17 times their covalent radii and 0.7 Å of both atoms' shortest: Mn–O 12.0 per nm² at 1.99–2.06 Å", "magnetism": ["bulk MnPt is antiferromagnetic, with 4.0 µB on Mn, which came lowest from 6 collinear starts in VASP's r²SCAN before it was relaxed, by 72 meV for each magnetic atom; longer and non-collinear orders weren't tried, and the real crystal's may differ", "in our DFT code's spheres, which differ from VASP's, its magnetic atoms nearest the interface have 3.5 to 3.6 µB on Mn, against 4.2 µB on Mn at the bare face; inside the slab they have 4.1 µB on Mn", "MnPt's cells are counted as magnetic ones, and its slab's moments needn't cancel", "with spins started as in the bulk, the joined cell has 1.5 µB, and its parts 0.0"], "moments_of_the_structures_atoms_bohr_magnetons": [-0.0, -0.0, -0.0, -0.0, -0.0, -0.0, 0.0, 0.0, 0.0, 0.0, 0.0, 0.0, 0.0, 0.0, -0.0, -0.0, 0.0, 0.0, 0.0, 0.0, 0.0, 0.0, 0.0, 0.0, 0.0, 0.0, -0.0, -0.0, 0.0, 0.0, 0.0, 0.0, 0.0, -0.0, 0.01, 0.05, 0.0, -0.0, -0.0, -0.0, 0.0, 0.0, 0.0, 0.0, 0.05, 0.46, 0.02, 0.0, -0.01, -0.01, 0.02, -0.02, 4.04, -4.04, 0.02, -0.02, 4.07, -4.07, 0.02, -0.02, 4.04, -4.04, 0.05, 0.01, 3.6, -3.53, 0.02, -0.02, 4.04, -4.04, 0.02, -0.02, 4.07, -4.07, 0.02, -0.02, 4.05, -4.04, 0.05, 0.01, 3.57, -3.53], "structure": {"cell_A": [[5.772, 0.0, 0.0], [-0.177, 5.769, 0.0], [0.0, 0.0, 46.08]], "symbols": "O Pb Pb O Zr Ti O O O O O Pb Pb O Zr Ti O O O O O Pb Pb O Zr Ti O O O O O Pb Pb O Zr Ti O O O O O Pb Pb O Zr Ti O O O O Pt Pt Mn Mn Pt Pt Mn Mn Pt Pt Mn Mn Pt Pt Mn Mn Pt Pt Mn Mn Pt Pt Mn Mn Pt Pt Mn Mn Pt Pt Mn Mn", "substrate_atoms": 50, "positions_from_the_learned_potential_A": [[4.8, 1.56, 6.74], [4.1, 3.86, 6.84], [1.29, 1.42, 6.77], [1.71, 3.7, 6.87], [4.5, 1.13, 8.74], [1.47, 4.09, 8.69], [3.43, 2.86, 8.79], [-0.03, 5.16, 8.63], [2.82, 5.53, 8.66], [0.63, 2.26, 8.84], [1.75, 3.92, 10.7], [1.43, 1.33, 10.85], [4.19, 4.09, 10.8], [4.72, 1.11, 10.82], [1.51, 4.14, 12.78], [4.49, 1.24, 12.78], [0.11, 5.5, 12.78], [3.18, 2.52, 12.78], [0.28, 2.45, 12.78], [3.16, 5.42, 12.78], [4.69, 1.05, 14.73], [4.25, 4.28, 14.79], [1.45, 1.39, 14.79], [1.72, 3.93, 14.85], [4.48, 1.25, 16.8], [1.52, 4.12, 16.8], [3.08, 2.61, 16.8], [0.2, 5.4, 16.8], [3.07, 5.33, 16.8], [0.36, 2.53, 16.8], [1.72, 3.93, 18.75], [1.45, 1.39, 18.81], [4.25, 4.28, 18.81], [4.69, 1.05, 18.87], [1.54, 4.13, 20.84], [4.49, 1.27, 20.8], [0.01, 5.38, 20.87], [3.22, 2.58, 20.85], [0.33, 2.38, 20.81], [3.09, 5.48, 20.86], [4.7, 1.06, 22.75], [4.41, 4.37, 22.71], [1.47, 1.45, 22.81], [1.58, 3.88, 22.9], [4.49, 1.22, 24.83], [1.54, 4.08, 24.94], [2.98, 2.66, 24.98], [0.09, 5.47, 24.98], [2.92, 5.46, 24.95], [0.22, 2.64, 24.96], [4.43, 4.07, 39.34], [1.54, 4.07, 39.34], [0.06, 5.51, 37.56], [0.14, 2.63, 37.56], [4.43, 4.07, 35.78], [1.54, 4.07, 35.78], [0.06, 5.51, 33.99], [0.14, 2.63, 33.99], [4.43, 4.07, 32.21], [1.54, 4.07, 32.21], [0.06, 5.51, 30.43], [0.14, 2.63, 30.43], [4.43, 4.07, 28.65], [1.54, 4.07, 28.65], [0.06, 5.51, 26.87], [0.14, 2.63, 26.87], [1.63, 1.19, 39.34], [4.52, 1.19, 39.34], [3.03, 2.63, 37.56], [2.94, 5.51, 37.56], [1.63, 1.19, 35.78], [4.52, 1.19, 35.78], [3.03, 2.63, 33.99], [2.94, 5.51, 33.99], [1.63, 1.19, 32.21], [4.52, 1.19, 32.21], [3.03, 2.63, 30.43], [2.94, 5.51, 30.43], [1.63, 1.19, 28.65], [4.52, 1.19, 28.65], [3.03, 2.63, 26.87], [2.94, 5.51, 26.87]], "relaxed_positions_A": [[4.8, 1.56, 6.74], [4.1, 3.86, 6.84], [1.29, 1.42, 6.77], [1.71, 3.7, 6.87], [4.5, 1.13, 8.74], [1.47, 4.09, 8.69], [3.43, 2.86, 8.79], [-0.03, 5.16, 8.63], [2.82, 5.53, 8.66], [0.63, 2.26, 8.84], [1.75, 3.92, 10.7], [1.43, 1.33, 10.85], [4.19, 4.09, 10.8], [4.72, 1.11, 10.82], [1.51, 4.14, 12.78], [4.49, 1.24, 12.78], [0.11, 5.5, 12.78], [3.18, 2.52, 12.78], [0.28, 2.45, 12.78], [3.16, 5.42, 12.78], [4.69, 1.05, 14.73], [4.25, 4.28, 14.79], [1.45, 1.39, 14.79], [1.72, 3.93, 14.85], [4.48, 1.25, 16.8], [1.52, 4.12, 16.8], [3.08, 2.61, 16.8], [0.2, 5.4, 16.8], [3.07, 5.33, 16.8], [0.36, 2.53, 16.8], [1.72, 3.93, 18.75], [1.45, 1.39, 18.81], [4.25, 4.28, 18.81], [4.69, 1.05, 18.87], [1.5, 4.14, 20.82], [4.5, 1.26, 20.8], [0.01, 5.4, 20.85], [3.25, 2.59, 20.82], [0.35, 2.37, 20.82], [3.08, 5.49, 20.83], [4.66, 1.09, 22.77], [4.24, 4.32, 22.77], [1.46, 1.45, 22.9], [1.72, 3.9, 22.88], [4.46, 1.28, 24.77], [1.5, 4.16, 24.86], [3.02, 2.67, 24.99], [0.12, 5.49, 24.96], [2.98, 5.46, 24.9], [0.25, 2.61, 24.88], [4.43, 4.12, 39.36], [1.54, 4.12, 39.36], [0.06, 5.56, 37.58], [0.15, 2.67, 37.58], [4.43, 4.12, 35.8], [1.54, 4.12, 35.8], [0.06, 5.56, 34.02], [0.15, 2.67, 34.02], [4.43, 4.12, 32.24], [1.54, 4.12, 32.24], [0.05, 5.57, 30.48], [0.14, 2.66, 30.47], [4.44, 4.12, 28.68], [1.54, 4.12, 28.68], [0.06, 5.55, 26.97], [0.2, 2.7, 26.94], [1.63, 1.23, 39.36], [4.52, 1.23, 39.36], [3.03, 2.67, 37.58], [2.94, 5.56, 37.58], [1.63, 1.23, 35.8], [4.52, 1.23, 35.8], [3.03, 2.67, 34.02], [2.94, 5.56, 34.02], [1.63, 1.23, 32.24], [4.52, 1.23, 32.24], [3.04, 2.67, 30.47], [2.95, 5.57, 30.47], [1.63, 1.23, 28.68], [4.52, 1.23, 28.6], [3.0, 2.71, 26.99], [2.92, 5.51, 26.95]], "largest_force_eV_per_A": 0.06}, "notes_on_the_results": {"warnings": ["The Fermi level has reached r²SCAN's own conduction band, whose carriers hold it back, so the barriers are less sure. The edges are read just behind the relaxed atoms.", "A negative barrier's size isn't reliable, since the edges were corrected after the charge had settled, and the k-mesh misses the band's extremum. It means that there is little or no barrier, and that the other is about the gap.", "The comparison with measurements had no search of the whole zone, and took every spin–orbit shift from r²SCAN, so it doesn't test how the edges of Pb₂ZrTiO₆ are found here."]}, "run_times": ["structure search with the learned potential PET-MAD and D3 (82 atoms): 276 s on 16 vCPUs (AMD EPYC).", "r²SCAN+rVV10 potentials and edges of a bulk crystal in our DFT code (10 atoms): 7 s on 16 vCPUs (AMD EPYC).", "HSE06 band edges of a bulk crystal in our DFT code (10 atoms): 39 s on 16 vCPUs (Intel Xeon).", "r²SCAN+rVV10 relaxation of a slab in our DFT code, 3 runs (32 to 82 atoms): 69 to 1,379 s each on 16 vCPUs (AMD EPYC, Intel Xeon).", "r²SCAN+rVV10 single point of a slab in our DFT code (82 atoms): 271 s on 60 vCPUs (Intel Xeon).", "r²SCAN+rVV10 single point of a slab in our DFT code, 2 runs (32 to 50 atoms): 41 to 47 s each on 16 vCPUs (AMD EPYC, Intel Xeon).", "HSE06 band edges of Pb₂ZrTiO₆, at listed points and over the zone, in our DFT code (10 atoms): 21 s on 16 vCPUs (AMD EPYC).", "HSE06 band edges of Pb₂ZrTiO₆ over the zone, without and with spin–orbit coupling, each started from r²SCAN, in our DFT code (10 atoms): 351 s on 16 vCPUs (Intel Xeon)."]}